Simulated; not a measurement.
{"formula": "Y3Ti3Rh9Si2", "space_group": "P-62m", "property": "plasma frequency and Fermi velocity", "method": {"name": "r²SCAN", "program": "The DFT code and BoltzTraP2 26.3.1", "known_error": "In our tests on 28 metals, its plasma frequencies missed the measured ones by 13% in the median and were mostly too high, most of all in the magnets Fe and FeSn, at 1.7 and 2.6 times the measured."}, "notes": ["BoltzTraP2 interpolated the bands from 196 irreducible k-points. The sums over the Fermi surface are at 300 K, without spin–orbit coupling. The plasma frequency is Drude's, unscreened. All electrons are taken to have one mean free path λ, which isn't calculated. Correlations that make electrons heavier are left out."], "caution": "Some of these results are doubtful; see the notes after them.", "structure": {"cell": {"a": 9.731, "c": 3.351}, "sites": [["Y", "3f", 0.4091, 0, 0], ["Ti", "3f", 0.7753, 0, 0], ["Rh", "3g", 0.1615, 0, 0.5], ["Rh", "6k", 0.1817, 0.707, 0.5], ["Si", "2c", "1/3", "2/3", 0]], "relaxed_in": "r²SCAN", "starting_structure": "a guess, made by putting other elements into another crystal's structure, and relaxing or resizing it with learned potentials"}, "values": {"plasma_frequency_eV": 2.78, "rms_fermi_velocity_1e5_m_per_s": 4.05, "resistivity_times_mean_free_path_1e-16_ohm_m2": 27.2, "lowest_plasma_frequency_eV": 1.29, "highest_plasma_frequency_eV": 4.46, "resistivity_times_mean_free_path_along_best_axis_1e-16_ohm_m2": 11.1, "resistivity_times_mean_free_path_along_worst_axis_1e-16_ohm_m2": 99.1}, "ground_state": {"method": "r²SCAN", "program": "dft", "energy_above_hull_meV_per_atom": 11, "magnetic_order": "none"}, "notes_on_the_results": {"notes": ["The plasma frequency is 1.29 eV in the ab plane and 4.46 along c, with a root mean square of 2.78. On their own k-mesh, these sums have 0.29 states per eV and atom at the Fermi level.", "The resistivity times λ is 99.1 × 10⁻¹⁶ Ω m² in the ab plane and 11.1 along c, with a harmonic mean of 27.2.", "Its free electrons move almost only along one direction. Such a metal often opens a gap by a Peierls distortion, which needs a larger cell or less symmetry than the relaxation allows."]}, "run_times": {"this_property": ["r²SCAN single point with band energies, 5 runs (17 atoms, 192 k-points): from 17 s (bands at 40 k-points) to 70 s (bands at 320 k-points) on 16 vCPUs (AMD EPYC), summing to 3.5 min.", "BoltzTraP2, band interpolation and Boltzmann transport, 3 runs (17 atoms, 13 bands): from 3 s (40 irreducible k-points) to 3 s (196 irreducible k-points) on 4 vCPUs (Intel Xeon), summing to 9 s.", "Together these used 56 vCPU-minutes."]}}